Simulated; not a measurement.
{"formula": "LaCu9Al4", "space_group": "I4/mcm", "property": "plasma frequency and Fermi velocity", "method": {"name": "r²SCAN", "program": "The DFT code and BoltzTraP2 26.3.1", "known_error": "In our tests on 28 metals, its plasma frequencies missed the measured ones by 13% in the median and were mostly too high, most of all in the magnets Fe and FeSn, at 1.7 and 2.6 times the measured."}, "notes": ["BoltzTraP2 interpolated the bands from 834 irreducible k-points. The sums over the Fermi surface are at 300 K, without spin–orbit coupling. The plasma frequency is Drude's, unscreened. All electrons are taken to have one mean free path λ, which isn't calculated. Correlations that make electrons heavier are left out."], "structure": {"cell": {"a": 8.279, "c": 11.652}, "sites": [["La", "4a", 0, 0, 0.25], ["Cu", "4d", 0, 0.5, 0], ["Cu", "16k", 0.0597, 0.2045, 0], ["Cu", "16l", 0.1149, 0.6149, 0.3216], ["Al", "16l", 0.181, 0.681, 0.1201]], "relaxed_in": "r²SCAN", "starting_structure": "a guess, made by putting other elements into another crystal's structure, and relaxing or resizing it with learned potentials"}, "values": {"plasma_frequency_eV": 3.84, "rms_fermi_velocity_1e5_m_per_s": 4.29, "resistivity_times_mean_free_path_1e-16_ohm_m2": 15.6, "lowest_plasma_frequency_eV": 3.48, "highest_plasma_frequency_eV": 4.48, "resistivity_times_mean_free_path_along_best_axis_1e-16_ohm_m2": 11.3, "resistivity_times_mean_free_path_along_worst_axis_1e-16_ohm_m2": 19.2}, "ground_state": {"method": "r²SCAN", "program": "dft", "energy_above_hull_meV_per_atom": 0, "magnetic_order": "none"}, "notes_on_the_results": {"notes": ["The plasma frequency is 3.48 eV in the ab plane and 4.48 along c, with a root mean square of 3.84. On their own k-mesh, these sums have 0.44 states per eV and atom at the Fermi level.", "The resistivity times λ is 19.2 × 10⁻¹⁶ Ω m² in the ab plane and 11.3 along c, with a harmonic mean of 15.6."]}, "run_times": {"this_property": ["r²SCAN single point with band energies, 11 runs (28 atoms, 5×5×5 k-mesh): from 18 s (bands at 27 k-points) to 3.4 min (bands at 320 k-points) on 16 vCPUs (Intel Xeon), summing to 20 min.", "BoltzTraP2, band interpolation and Boltzmann transport, 5 runs (28 atoms, 9 bands): from 3 s (27 irreducible k-points) to 10 s (834 irreducible k-points) on 4 vCPUs (AMD EPYC), summing to 26 s.", "Together these used 5.4 vCPU-hours."]}}